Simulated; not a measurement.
{"material": "I4/mmm WSi₂(110) on P6₃/mmc K₃Sb(0001)", "family": "metals on semiconductors and insulators", "design": {"substrate": "K3Sb", "film": "WSi2", "fit": 1}, "method": "One abrupt interface between two stoichiometric slabs in vacuum, at 0 K, with the film strained to the substrate. Indices are on the axes of each space group's standard setting. Each crystal was relaxed beforehand in r²SCAN+rVV10 in VASP. The learned potential PET-MAD ranked its faces and endings, and with D3 chose the arrangement, and but for magnetic metals and some other magnets set the film's thinning and inner displacements and each slab's far face, which DFT holds as they are. r²SCAN+rVV10 in our DFT code (PAW, 480 eV, dipole correction) relaxed up to 6 Å on each side of the interface, and the same atoms of each slab alone, for up to three pairs of endings. The values are those of the pair with the highest work of separation less the cost of its two cuts, which is the potential's less what the bare slabs gain in DFT. Band edges are those of the unstrained bulk crystals in HSE06, plus any spin–orbit shift from r²SCAN in VASP, lined up by the atoms' potentials in each slab's middle, and followed to the interface along any field there.", "check_against_measurements": {"summary": "The barriers were compared with published measurements on 249 pairs, whatever face was measured and with a pair's two barriers related by its measured gap, and were 0.45 eV off for electrons and 0.53 for holes (root mean square), with the largest misses on wide gaps. Their differences between two substrates under one metal beat predicting none, though for electrons only narrowly without the gaps of over 5 eV, but those between two metals on one substrate didn't: they were 0.44 eV off against 0.38, though 70% of those measured at 0.2 eV or more had the right sign. The works were compared with those of 62 pairs, mostly from liquid drops on ceramics or glass and then raised by 28% (the median by which the solid metals' calculated surface energies exceed their liquids' measured surface tensions), and were 0.76 J/m² too high on average, most of all on nitrides, SiC and diamond, and their differences were worse than predicting none (1.04 against 0.54 J/m²). The dipole is unchecked. Where two metals' barriers were calculated to differ by 0.65 eV or more, the measured difference was typically a third of that, so a ranking of metals is the calculation's, and may not hold in real contacts. The 25 electron barriers that were calculated at 0.6 eV or less, with 1.5 eV or more for holes, were 0.5 eV too low on average. About a fifth of the library was added after this comparison: most of its magnets, ordered alloys and semimetals, every crystal of over 24 atoms, and those with Pr, Nd or a noble gas. Eleven electron barriers with those metals, seven of them Cr's, were then 0.77 eV off, or 0.43 without Cr on BN, which was 2.2 eV too low. Three more were stopped unfinished.", "properties": {"electron barrier": {"bar": "missed, with an error in a change of substrate of 0.63 eV, against a bar of 0.40 and 1.31 for predicting no change", "least_change_taken_as_resolved": "0.65 eV"}, "hole barrier": {"bar": "missed, with an error in a change of substrate of 0.80 eV, against a bar of 0.40 and 1.71 for predicting no change", "least_change_taken_as_resolved": "0.8 eV"}}, "failed": {"a barrier's change between two metals on one substrate": "an error of 0.44 eV, against a bar of 0.40 and 0.38 for predicting no change", "work of separation": "an error in a change of 1.04 J/m², against a bar of 0.45 and 0.54 for predicting no change"}}, "known_limit": "Against measurements of liquid metals on crystals with a gap, this method's works of separation did worse than predicting no change. They are those of ideal, clean faces, and can be many times the measured ones, above all on diamond, SiC and nitrides.", "warnings": ["Nothing tests how far the two crystals would react in time, or whether this interface could be grown. Other faces, endings or oxygen contents can give very different values."], "caution": "Some of these results are doubtful; see the notes after them.", "substrate": {"formula": "K3Sb", "space_group": "P6_3/mmc", "lattice_lengths_A": [6.03, 6.03, 10.693], "face": "(0001)", "cells_in_the_ending": 1, "outer_planes_before_relaxing": "K, KSb at 1.8 Å", "on_the_relaxed_bare_face": "each element's outermost atom lies at a depth of 0.0 Å for K and 1.7 Å for Sb", "hse06_gap_eV": 0.87, "r2scan_rvv10_gap_without_spin_orbit_coupling_eV": 0.79, "spin_orbit_coupling_included": true, "bare_ionisation_energy_eV": 2.59, "bare_electron_affinity_eV": 1.72}, "film": {"formula": "WSi2", "space_group": "I4/mmm", "lattice_lengths_A": [3.204, 3.204, 7.795], "face": "(110)", "cells_in_the_ending": 1, "outer_planes_before_relaxing": "WSi₂, WSi₂ at 2.3 Å", "on_the_relaxed_bare_face": "each element's outermost atom lies at a depth of 0.0 Å for Si and 0.2 Å for W", "note": "The lattice lengths are the unstrained crystal's, and the bare levels the strained film's.", "bare_work_function_eV": 4.31}, "fit": "7 cells of WSi₂(110) on 4 of K₃Sb(0001), with [2-2-1] along [11-20], in 126.0 Å² and 206 atoms; the film is strained by +1.3% and +0.6% in the plane and −0.1% along its normal", "values": {"electron_barrier_eV": -0.06, "hole_barrier_eV": 0.93, "work_of_separation_J_per_m2": 0.68, "shortest_distance_across_A": 2.64, "interface_dipole_eV": 2.65}, "standard_errors": {"electron_barrier_eV": 0.2, "hole_barrier_eV": 0.2, "interface_dipole_eV": 0.2}, "definitions": {"electron_barrier_eV": "The substrate's conduction edge less the Fermi level.", "hole_barrier_eV": "The Fermi level less the substrate's valence edge.", "work_of_separation_J_per_m2": "The energy to part the interface into two relaxed slabs, with the film still strained.", "shortest_distance_across_A": "The shortest distance between an atom of the substrate and one of the film.", "interface_dipole_eV": "How far joining raises the film's levels against the substrate's, from where a common vacuum level puts them.", "standard_errors": "Rough allowances for tied endings, a field in a slab, charge in r²SCAN's bands or a semimetal's gap on the k-mesh. They aren't statistical, and leave out the method's own error."}, "search": ["the learned potential PET-MAD, with D3's dispersion, relaxed 32 placings, and has a work of separation of 0.85 J/m² for this one", "K₃Sb ends, before relaxing and in one cell of its face, in K, KSb at 1.8 Å", "WSi₂ ends, before relaxing and in one cell of its face, in WSi₂, WSi₂ at 2.3 Å"], "other_endings": [], "bonding": "shortest distance across 2.64 Å (Si–Sb, the film's atom first); contacts within 1.17 times their covalent radii and 0.7 Å of both atoms' shortest: Si–Sb 1.6 per nm² at 2.64–2.68 Å, W–Sb 0.8 per nm² at 2.94 Å, Si–K 8.7 per nm² at 3.09–3.65 Å, W–K 4.8 per nm² at 3.30–3.89 Å", "structure": {"cell_A": [[12.06, 0.0, 0.0], [-6.03, 10.444, 0.0], [0.0, 0.0, 53.76]], "symbols": "K K Sb K K K Sb K K K Sb K K K Sb K K K Sb K K K Sb K K K Sb K K K Sb K K K Sb K K K Sb K K K Sb K K K Sb K K K Sb K K K Sb K K K Sb K K K Sb K K K Sb K K K Sb K K K Sb K K K Sb K W Si Si W Si Si W Si Si W Si Si W Si Si W Si Si W Si Si W Si Si W Si Si W Si Si W Si Si W Si Si W Si Si W Si Si W Si Si W Si Si W Si Si W Si Si W Si Si W Si Si W Si Si W Si Si W Si Si W Si Si W Si Si W Si Si W Si Si W Si Si W Si Si W Si Si W Si Si W Si Si W Si Si W Si Si W Si Si W Si Si W Si Si W Si Si W Si Si W Si Si W Si Si W Si Si", "substrate_atoms": 80, "positions_from_the_learned_potential_A": [[0.0, 3.48, 7.39], [-6.03, 10.44, 9.17], [3.02, 1.75, 9.12], [-0.01, 3.48, 10.96], [3.02, 1.74, 12.73], [0.0, 0.0, 14.51], [0.0, 3.48, 14.51], [3.02, 1.74, 16.3], [0.0, 3.48, 18.08], [0.0, 0.0, 19.86], [3.02, 1.74, 19.86], [0.0, 3.48, 21.65], [3.02, 1.74, 23.42], [0.0, 0.0, 25.21], [0.0, 3.48, 25.21], [3.02, 1.74, 26.99], [-0.4, 3.81, 28.79], [-5.82, 10.32, 31.56], [3.21, 1.79, 32.29], [-0.27, 3.34, 32.21], [-3.01, 8.7, 7.39], [-3.01, 5.22, 9.17], [0.01, 6.97, 9.12], [-3.02, 8.7, 10.96], [0.0, 6.96, 12.73], [-3.02, 5.22, 14.51], [-3.02, 8.7, 14.51], [0.0, 6.96, 16.3], [-3.02, 8.7, 18.08], [-3.02, 5.22, 19.86], [0.0, 6.96, 19.86], [-3.02, 8.7, 21.65], [0.0, 6.96, 23.42], [-3.02, 5.22, 25.21], [-3.02, 8.7, 25.21], [0.0, 6.96, 26.99], [-2.98, 8.2, 28.81], [-2.98, 5.35, 31.76], [0.03, 7.02, 30.46], [-2.65, 8.71, 32.2], [6.03, 3.48, 7.39], [0.0, 10.44, 9.17], [9.05, 1.75, 9.12], [6.02, 3.48, 10.96], [9.05, 1.74, 12.73], [6.03, -0.0, 14.51], [6.03, 3.48, 14.51], [9.05, 1.74, 16.3], [6.03, 3.48, 18.08], [6.03, -0.0, 19.86], [9.05, 1.74, 19.86], [6.03, 3.48, 21.65], [9.05, 1.74, 23.42], [6.03, -0.0, 25.21], [6.03, 3.48, 25.21], [9.05, 1.74, 26.99], [6.46, 3.73, 28.81], [6.33, 0.07, 31.77], [9.14, 1.79, 30.44], [6.17, 3.68, 32.14], [3.02, 8.7, 7.39], [3.02, 5.22, 9.17], [6.04, 6.97, 9.12], [3.01, 8.7, 10.96], [6.03, 6.96, 12.73], [3.02, 5.22, 14.51], [3.02, 8.7, 14.51], [6.03, 6.96, 16.3], [3.02, 8.7, 18.08], [3.02, 5.22, 19.86], [6.03, 6.96, 19.86], [3.02, 8.7, 21.65], [6.03, 6.96, 23.42], [3.02, 5.22, 25.21], [3.02, 8.7, 25.21], [6.03, 6.96, 26.99], [3.02, 8.71, 28.81], [2.86, 5.33, 31.74], [6.06, 6.95, 30.48], [3.28, 8.73, 32.15], [-1.38, 6.04, 46.22], [8.94, 4.03, 46.37], [0.36, 8.05, 46.37], [1.2, 9.03, 44.04], [-0.53, 7.03, 44.1], [-2.24, 5.05, 44.11], [-1.39, 6.04, 41.84], [8.94, 4.04, 41.84], [0.35, 8.04, 41.84], [1.19, 9.03, 39.6], [-0.53, 7.03, 39.6], [-2.24, 5.06, 39.6], [-1.39, 6.04, 37.4], [8.95, 4.05, 37.34], [0.34, 8.04, 37.32], [0.35, 4.57, 35.23], [-0.55, 7.01, 35.01], [-2.21, 5.08, 35.08], [6.37, 4.55, 46.22], [4.63, 2.54, 46.37], [8.11, 6.56, 46.37], [-3.11, 7.54, 44.04], [7.23, 5.54, 44.1], [5.51, 3.56, 44.11], [6.37, 4.55, 41.84], [4.64, 2.55, 41.84], [8.1, 6.55, 41.84], [-3.11, 7.54, 39.6], [7.22, 5.54, 39.6], [5.51, 3.56, 39.59], [6.37, 4.56, 37.39], [4.63, 2.55, 37.31], [8.09, 6.55, 37.34], [8.1, 3.07, 35.2], [7.2, 5.54, 35.04], [5.52, 3.6, 35.14], [2.07, 3.06, 46.22], [0.32, 1.05, 46.37], [3.81, 5.07, 46.37], [4.65, 6.04, 44.04], [2.92, 4.05, 44.1], [1.2, 2.07, 44.11], [2.06, 3.06, 41.84], [0.33, 1.06, 41.84], [3.79, 5.06, 41.84], [4.64, 6.04, 39.6], [2.92, 4.05, 39.59], [1.21, 2.07, 39.59], [2.08, 3.05, 37.37], [0.34, 1.06, 37.34], [3.79, 5.06, 37.33], [3.79, 1.56, 35.07], [2.89, 4.09, 35.06], [1.18, 2.09, 35.05], [-4.83, 9.03, 46.22], [5.49, 7.01, 46.37], [2.94, 0.59, 46.37], [3.78, 1.57, 44.04], [-3.97, 10.02, 44.1], [6.37, 8.03, 44.11], [-4.83, 9.03, 41.84], [5.5, 7.03, 41.84], [2.93, 0.58, 41.84], [3.78, 1.57, 39.59], [-3.97, 10.02, 39.59], [6.37, 8.04, 39.6], [-4.84, 9.03, 37.39], [5.5, 7.04, 37.32], [2.93, 0.58, 37.28], [-3.12, 7.53, 35.23], [-4.03, 9.98, 35.05], [6.39, 8.06, 35.0], [2.93, 7.53, 46.22], [1.18, 5.52, 46.37], [4.67, 9.54, 46.37], [11.54, 0.07, 44.04], [3.78, 8.53, 44.1], [2.06, 6.54, 44.11], [2.92, 7.53, 41.84], [1.19, 5.53, 41.84], [4.65, 9.53, 41.84], [11.54, 0.08, 39.6], [3.78, 8.52, 39.6], [2.06, 6.55, 39.6], [2.92, 7.54, 37.4], [1.19, 5.55, 37.33], [4.66, 9.54, 37.36], [4.64, 6.05, 35.2], [3.78, 8.52, 35.18], [2.06, 6.6, 35.04], [9.82, 1.56, 46.22], [2.04, 10.0, 46.37], [-0.5, 3.58, 46.37], [0.34, 4.55, 44.04], [-1.39, 2.56, 44.1], [8.96, 0.57, 44.11], [9.81, 1.56, 41.84], [2.05, 10.01, 41.84], [-0.51, 3.56, 41.84], [0.34, 4.55, 39.6], [-1.39, 2.56, 39.6], [8.96, 0.58, 39.6], [9.81, 1.57, 37.4], [2.06, 10.02, 37.33], [-0.51, 3.57, 37.34], [11.54, 0.08, 35.22], [-1.42, 2.53, 35.12], [8.97, 0.6, 35.04], [5.51, 0.07, 46.22], [-2.26, 8.51, 46.37], [7.25, 2.08, 46.37], [8.09, 3.06, 44.04], [6.37, 1.07, 44.1], [-1.38, 9.53, 44.11], [5.5, 0.07, 41.84], [-2.25, 8.52, 41.84], [7.24, 2.07, 41.84], [8.09, 3.06, 39.6], [6.36, 1.06, 39.59], [-1.38, 9.53, 39.59], [5.5, 0.09, 37.38], [-2.26, 8.52, 37.34], [7.24, 2.08, 37.33], [1.2, 9.03, 35.22], [6.38, 1.05, 35.07], [-1.35, 9.51, 35.11]], "relaxed_positions_A": [[0.0, 3.48, 7.39], [-6.03, 10.44, 9.17], [3.02, 1.75, 9.12], [-0.01, 3.48, 10.96], [3.02, 1.74, 12.73], [0.0, 0.0, 14.51], [0.0, 3.48, 14.51], [3.02, 1.74, 16.3], [0.0, 3.48, 18.08], [0.0, 0.0, 19.86], [3.02, 1.74, 19.86], [0.0, 3.48, 21.65], [3.02, 1.74, 23.42], [0.0, 0.0, 25.21], [0.0, 3.48, 25.21], [3.02, 1.74, 26.99], [-0.61, 3.94, 28.78], [-6.29, 10.84, 31.77], [2.51, 2.56, 32.93], [-0.68, 4.12, 32.2], [-3.01, 8.7, 7.39], [-3.01, 5.22, 9.17], [0.01, 6.97, 9.12], [-3.02, 8.7, 10.96], [0.0, 6.96, 12.73], [-3.02, 5.22, 14.51], [-3.02, 8.7, 14.51], [0.0, 6.96, 16.3], [-3.02, 8.7, 18.08], [-3.02, 5.22, 19.86], [0.0, 6.96, 19.86], [-3.02, 8.7, 21.65], [0.0, 6.96, 23.42], [-3.02, 5.22, 25.21], [-3.02, 8.7, 25.21], [0.0, 6.96, 26.99], [-3.16, 8.25, 28.69], [-3.44, 5.67, 31.83], [-0.28, 7.33, 30.46], [-3.18, 9.0, 32.21], [6.03, 3.48, 7.39], [0.0, 10.44, 9.17], [9.05, 1.75, 9.12], [6.02, 3.48, 10.96], [9.05, 1.74, 12.73], [6.03, 0.0, 14.51], [6.03, 3.48, 14.51], [9.05, 1.74, 16.3], [6.03, 3.48, 18.08], [6.03, 0.0, 19.86], [9.05, 1.74, 19.86], [6.03, 3.48, 21.65], [9.05, 1.74, 23.42], [6.03, 0.0, 25.21], [6.03, 3.48, 25.21], [9.05, 1.74, 26.99], [6.42, 3.93, 28.72], [5.94, 0.25, 31.8], [8.79, 2.15, 30.62], [5.74, 3.95, 32.17], [3.02, 8.7, 7.39], [3.02, 5.22, 9.17], [6.04, 6.97, 9.12], [3.01, 8.7, 10.96], [6.03, 6.96, 12.73], [3.02, 5.22, 14.51], [3.02, 8.7, 14.51], [6.03, 6.96, 16.3], [3.02, 8.7, 18.08], [3.02, 5.22, 19.86], [6.03, 6.96, 19.86], [3.02, 8.7, 21.65], [6.03, 6.96, 23.42], [3.02, 5.22, 25.21], [3.02, 8.7, 25.21], [6.03, 6.96, 26.99], [2.87, 8.77, 28.77], [2.64, 5.93, 31.84], [5.79, 7.3, 30.49], [2.94, 9.25, 32.15], [-1.22, 5.88, 46.33], [9.09, 3.87, 46.48], [0.52, 7.89, 46.48], [1.36, 8.87, 44.14], [-0.37, 6.87, 44.21], [-2.09, 4.89, 44.22], [-1.23, 5.88, 41.95], [9.1, 3.88, 41.95], [0.5, 7.88, 41.95], [1.36, 8.86, 39.7], [-0.37, 6.87, 39.69], [-2.09, 4.89, 39.68], [-1.23, 5.88, 37.46], [9.11, 3.88, 37.4], [0.5, 7.87, 37.41], [0.51, 4.38, 35.27], [-0.41, 6.82, 35.09], [-2.05, 4.93, 35.16], [6.53, 4.39, 46.33], [4.78, 2.38, 46.48], [8.27, 6.4, 46.48], [-2.95, 7.37, 44.14], [7.38, 5.38, 44.21], [5.67, 3.4, 44.22], [6.52, 4.39, 41.95], [4.79, 2.39, 41.95], [8.26, 6.39, 41.95], [-2.95, 7.37, 39.7], [7.38, 5.38, 39.69], [5.67, 3.39, 39.68], [6.53, 4.38, 37.46], [4.8, 2.37, 37.39], [8.25, 6.38, 37.41], [8.25, 2.89, 35.25], [7.34, 5.35, 35.13], [5.7, 3.42, 35.21], [2.22, 2.9, 46.33], [0.48, 0.88, 46.48], [3.96, 4.91, 46.48], [4.8, 5.88, 44.14], [3.08, 3.89, 44.21], [1.36, 1.9, 44.22], [2.22, 2.9, 41.95], [0.49, 0.9, 41.95], [3.95, 4.89, 41.95], [4.8, 5.88, 39.69], [3.07, 3.88, 39.68], [1.37, 1.91, 39.68], [2.23, 2.88, 37.42], [0.48, 0.88, 37.44], [3.96, 4.9, 37.42], [3.95, 1.4, 35.21], [3.11, 3.96, 35.13], [1.29, 1.85, 35.15], [-4.67, 8.86, 46.33], [5.65, 6.85, 46.48], [3.1, 0.43, 46.48], [3.94, 1.4, 44.14], [-3.81, 9.86, 44.21], [6.53, 7.87, 44.22], [-4.68, 8.86, 41.95], [5.66, 6.86, 41.95], [3.09, 0.42, 41.95], [3.94, 1.4, 39.69], [-3.81, 9.85, 39.68], [6.53, 7.87, 39.69], [-4.68, 8.86, 37.46], [5.67, 6.87, 37.41], [3.1, 0.41, 37.39], [-2.95, 7.36, 35.3], [-3.86, 9.82, 35.19], [6.58, 7.92, 35.07], [3.08, 7.37, 46.33], [1.34, 5.36, 46.48], [4.82, 9.38, 46.48], [11.69, -0.09, 44.14], [3.94, 8.36, 44.21], [2.22, 6.38, 44.22], [3.08, 7.37, 41.95], [1.35, 5.37, 41.95], [4.81, 9.37, 41.95], [11.69, -0.09, 39.7], [3.94, 8.36, 39.69], [2.22, 6.38, 39.69], [3.08, 7.37, 37.47], [1.34, 5.37, 37.4], [4.8, 9.36, 37.42], [4.81, 5.89, 35.29], [3.92, 8.32, 35.16], [2.24, 6.43, 35.15], [9.98, 1.4, 46.33], [2.2, 9.84, 46.48], [-0.34, 3.41, 46.48], [0.5, 4.39, 44.14], [-1.23, 2.4, 44.21], [9.11, 0.41, 44.22], [9.97, 1.4, 41.95], [2.21, 9.85, 41.95], [-0.36, 3.4, 41.95], [0.5, 4.38, 39.69], [-1.23, 2.4, 39.69], [9.11, 0.41, 39.69], [9.97, 1.41, 37.47], [2.21, 9.85, 37.41], [-0.36, 3.4, 37.4], [11.68, -0.1, 35.31], [-1.26, 2.35, 35.15], [9.14, 0.43, 35.16], [5.67, -0.09, 46.33], [-2.11, 8.34, 46.48], [7.41, 1.92, 46.48], [8.25, 2.9, 44.14], [6.52, 0.9, 44.21], [-1.22, 9.37, 44.22], [5.66, -0.09, 41.95], [-2.1, 8.36, 41.95], [7.4, 1.91, 41.95], [8.24, 2.9, 39.69], [6.52, 0.9, 39.68], [-1.22, 9.37, 39.68], [5.67, -0.09, 37.46], [-2.09, 8.36, 37.41], [7.4, 1.9, 37.4], [1.36, 8.86, 35.29], [6.49, 0.85, 35.13], [-1.19, 9.38, 35.12]], "largest_force_eV_per_A": 0.032}, "notes_on_the_results": {"warnings": ["The Fermi level has reached r²SCAN's own conduction band, whose carriers hold it back, so the barriers are less sure. The edges are read just behind the relaxed atoms.", "A negative barrier's size isn't reliable, since the edges were corrected after the charge had settled, and the k-mesh misses the band's extremum. It means that there is little or no barrier, and that the other is about the gap.", "The joined cell has rearranged, moving an atom of Sb in K₃Sb by 2.6 Å, and another search could end elsewhere."]}, "run_times": ["structure search with the learned potential PET-MAD and D3 (206 atoms): 378 s on 16 vCPUs (AMD EPYC).", "r²SCAN+rVV10 potentials and edges of a bulk crystal in our DFT code (8 atoms): 6 s on 16 vCPUs (AMD EPYC).", "HSE06 band edges of a bulk crystal in our DFT code (8 atoms): 23 s on 16 vCPUs (Intel Xeon).", "r²SCAN+rVV10 relaxation of a slab in our DFT code, 4 runs (80 to 206 atoms): 45 to 3,639 s each on 16 vCPUs (AMD EPYC, Intel Xeon).", "r²SCAN+rVV10 single point of a slab in our DFT code (206 atoms): 555 s on 60 vCPUs (Intel Xeon).", "r²SCAN+rVV10 single point of a slab in our DFT code, 2 runs (80 to 126 atoms): 85 to 97 s each on 16 vCPUs (AMD EPYC)."]}